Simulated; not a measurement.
{"material": "amorphous Si₄₂Mg₃₄Sc₂₄ oxide", "family": "silicate, aluminate and oxynitride glasses", "design": {"Al": 0, "Mg": 34, "Sr": 0, "La": 0, "Y": 0, "Sc": 24, "Ta": 0, "Ti": 0, "nitrogen": 0}, "nominal_atomic_percent": {"Si": 16.54, "Mg": 13.39, "Sc": 9.45, "O": 60.63}, "method": "One small cell of this glass, which a learned potential quenched from the melt. r²SCAN in the DFT code relaxed the atoms without spin, in a cell whose volume the potential had set, and HSE06 was run on the result. A gap lies between a cell's highest filled and lowest empty levels at Γ, so tail and defect states count. The formation energy is from the elements' crystals and O₂ and N₂ molecules, with no correction. The quench is many orders of magnitude faster than any real melt's, and the glass has no hydrogen or pores, so a deposited film may be denser or lighter. This composition may crystallise or unmix when it is really melted.", "check_against_measurements": "None of these values has been checked against measurements.", "atoms_in_the_cell": {"Mg": 11, "O": 48, "Sc": 6, "Si": 14}, "shows_crystalline_order": false, "formation_energy_ev_per_atom": -3.057, "r2scan_gap_ev": 4.115, "hse06_gap_ev": 5.428, "relaxation": {"converged": true, "steps": 5, "energy_change_ev": -0.095, "largest_force_left_ev_per_angstrom": 0.044}, "structure_from_the_learned_potential": {"cubic_cell_side_angstrom": 9.976, "positions_angstrom": {"Mg": [[6.187, 2.337, 1.265], [8.878, 9.042, 9.046], [3.52, 6.678, 0.967], [9.483, 4.508, 9.226], [0.609, 1.513, 4.653], [6.041, 4.64, 5.672], [8.758, 1.883, 6.947], [1.719, 7.129, 8.647], [6.629, 1.367, 3.991], [8.36, 3.763, 2.717], [4.85, 4.193, 3.121]], "O": [[6.513, 0.513, 2.153], [2.841, 8.199, 9.974], [3.221, 9.859, 2.052], [4.91, 5.893, 9.715], [0.772, 2.664, 9.931], [2.045, 3.986, 2.957], [7.477, 4.596, 8.927], [8.936, 6.017, 0.548], [7.101, 2.974, 6.784], [4.349, 3.194, 1.46], [3.352, 6.374, 7.668], [2.952, 0.882, 9.39], [9.732, 3.141, 4.014], [1.047, 9.962, 3.468], [7.411, 8.529, 0.395], [5.235, 9.231, 7.451], [4.488, 3.604, 5.0], [0.435, 5.831, 7.946], [6.008, 6.469, 6.633], [7.94, 7.494, 8.078], [9.789, 0.302, 1.112], [1.605, 5.726, 0.749], [3.64, 1.99, 7.007], [8.859, 1.09, 8.841], [4.393, 8.013, 4.43], [2.542, 8.987, 6.123], [8.666, 8.987, 3.278], [8.311, 0.792, 5.172], [0.713, 8.76, 8.172], [0.791, 1.022, 6.714], [2.533, 1.727, 4.66], [0.495, 7.846, 1.822], [5.172, 4.287, 7.661], [9.965, 3.51, 7.247], [6.055, 2.273, 9.182], [5.671, 7.845, 2.114], [8.489, 5.685, 6.135], [6.058, 5.811, 3.979], [0.971, 5.089, 5.301], [4.875, 0.946, 4.786], [2.93, 4.046, 8.926], [9.967, 8.742, 5.654], [3.916, 6.031, 2.691], [7.517, 8.16, 5.472], [6.619, 3.129, 3.117], [5.034, 9.646, 0.225], [8.42, 2.714, 1.033], [9.832, 5.397, 2.853]], "Sc": [[3.154, 9.797, 4.034], [2.541, 3.617, 1.043], [7.06, 6.537, 9.651], [1.887, 2.303, 8.104], [4.811, 0.855, 8.327], [4.373, 7.832, 6.511]], "Si": [[3.919, 2.156, 5.378], [9.415, 1.692, 0.277], [1.072, 9.357, 6.717], [7.533, 6.979, 6.593], [8.608, 9.18, 4.9], [0.788, 4.394, 3.833], [4.072, 5.159, 8.489], [9.962, 5.05, 6.618], [3.357, 9.639, 0.482], [6.23, 9.169, 1.301], [0.049, 9.293, 2.416], [6.519, 3.493, 8.202], [5.073, 6.945, 3.391], [0.252, 6.278, 1.5]]}}, "structure_relaxed_by_dft": {"cubic_cell_side_angstrom": 9.976, "positions_angstrom": {"Mg": [[6.173, 2.337, 1.262], [8.844, 9.041, 9.026], [3.504, 6.687, 0.975], [9.507, 4.51, 9.211], [0.623, 1.507, 4.655], [6.011, 4.649, 5.68], [8.758, 1.9, 6.946], [1.729, 7.145, 8.644], [6.611, 1.341, 3.977], [8.355, 3.717, 2.74], [4.834, 4.197, 3.133]], "O": [[6.507, 0.5, 2.139], [2.828, 8.207, 0.004], [3.248, 9.891, 2.038], [4.922, 5.895, 9.729], [0.764, 2.644, 9.907], [2.045, 3.953, 2.972], [7.48, 4.587, 8.924], [8.932, 5.997, 0.549], [7.101, 3.0, 6.773], [4.346, 3.22, 1.462], [3.362, 6.38, 7.69], [2.966, 0.873, 9.367], [9.735, 3.144, 4.041], [1.046, 9.954, 3.473], [7.396, 8.509, 0.374], [5.27, 9.236, 7.398], [4.474, 3.614, 5.005], [0.456, 5.849, 7.946], [6.01, 6.46, 6.629], [7.946, 7.473, 8.068], [9.767, 0.299, 1.119], [1.594, 5.735, 0.754], [3.653, 1.999, 7.011], [8.825, 1.084, 8.841], [4.406, 8.027, 4.416], [2.553, 9.005, 6.166], [8.666, 8.984, 3.294], [8.318, 0.793, 5.173], [0.697, 8.773, 8.191], [0.805, 1.038, 6.732], [2.531, 1.728, 4.661], [0.479, 7.847, 1.82], [5.169, 4.291, 7.67], [9.951, 3.528, 7.252], [6.076, 2.27, 9.166], [5.654, 7.829, 2.093], [8.507, 5.688, 6.137], [6.035, 5.8, 3.977], [0.989, 5.093, 5.304], [4.861, 0.956, 4.79], [2.934, 4.052, 8.96], [9.976, 8.757, 5.679], [3.906, 6.031, 2.685], [7.517, 8.17, 5.484], [6.602, 3.111, 3.116], [5.033, 9.641, 0.199], [8.424, 2.704, 1.039], [9.833, 5.381, 2.851]], "Sc": [[3.17, 9.804, 4.019], [2.55, 3.607, 1.073], [7.062, 6.52, 9.63], [1.931, 2.32, 8.1], [4.833, 0.84, 8.303], [4.366, 7.835, 6.499]], "Si": [[3.914, 2.163, 5.374], [9.402, 1.684, 0.269], [1.083, 9.371, 6.743], [7.535, 6.967, 6.577], [8.623, 9.184, 4.914], [0.796, 4.388, 3.841], [4.077, 5.162, 8.503], [0.005, 5.068, 6.622], [3.366, 9.649, 0.469], [6.218, 9.152, 1.293], [0.038, 9.294, 2.42], [6.514, 3.494, 8.194], [5.057, 6.934, 3.383], [0.242, 6.275, 1.505]]}}, "run_times": ["a learned potential's quench at 7 K/ps in LAMMPS, 4 melts to a run, 4 runs (399 to 401 atoms): 3,436 to 3,736 s each on 4 vCPUs (Intel Xeon).", "a learned potential's quench of 6 small cells in LAMMPS (81 atoms): 203 s on 4 vCPUs (AMD EPYC).", "r²SCAN relaxation, 6 runs (79 to 84 atoms): 15 to 58 s each on 16 vCPUs (AMD EPYC, Intel Xeon).", "r²SCAN single point, 6 runs (79 to 84 atoms): 6 to 9 s each on 16 vCPUs (AMD EPYC, Intel Xeon).", "HSE06 single point, 6 runs (79 to 84 atoms): 12 to 19 s each on 16 vCPUs (AMD EPYC, Intel Xeon)."]}